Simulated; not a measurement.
{"formula": "V2Ni9Ag", "space_group": "P4/mmm", "property": "Bader charges", "method": {"name": "r²SCAN, with Bader's analysis of the density", "program": "our DFT code", "known_error": "In our tests on over 100 crystals, our DFT code's and VASP's mean charges of an element differed by 0.01 e in the median, and by about 0.3 e at most, in perchlorates, where our DFT code's match a calculation with all the electrons."}, "notes": ["Sites are numbered by element in the order of the structure's list, and are given only where an element's atoms differ by 0.05 e or more.", "A Bader charge is not an oxidation state: in a salt it's usually smaller, and in an alloy it also counts how the atoms share the space.", "Our own script averages the atoms' charges, and gives any maximum of the density on a bond between two like atoms of a non-metal or metalloid to those atoms.", "Electrons between the atoms, as in an electride, count as an atom's unless the density has a maximum there."], "values": {"mean_charges_e": {"V": 1.16, "Ni": -0.24, "Ag": -0.17}, "charges_of_unlike_sites_e": {"Ni1": 0.05, "Ni2": -0.37, "Ni3": -0.34, "Ni4": -0.2}, "mean_basin_volumes_Å3": {"V": 9.0, "Ni": 11.4, "Ag": 14.5}}, "structure": {"cell": {"a": 3.558, "c": 10.665}, "sites": [["V", "2g", 0, 0, 0.3314], ["Ni", "1c", 0.5, 0.5, 0], ["Ni", "2e", 0, 0.5, 0.5], ["Ni", "2h", 0.5, 0.5, 0.3404], ["Ni", "4i", 0, 0.5, 0.1809], ["Ag", "1a", 0, 0, 0]], "relaxed_in": "r²SCAN", "starting_structure": "a guess, made by putting other elements into a known structure and scaling its cell"}, "ground_state": {"method": "r²SCAN", "program": "our DFT code", "energy_above_hull_meV_per_atom": 77, "magnetic_order": "none"}, "run_times": {"this_property": ["Our DFT code, r²SCAN single point with Bader charges (12 atoms, 784 k-points): 33 s on 4 vCPUs (AMD EPYC)."]}}